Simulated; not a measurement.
{"formula": "LiGd(CN2)2", "space_group": "P2_1/m", "property": "refractive index and optical absorption", "method": {"name": "r²SCAN by independent particles, moved to HSE06's gap, without excitons, local fields, phonons or spin–orbit coupling", "program": "dft", "known_error": "We have no test on magnets, and in our tests on 54 other crystals with direct gaps over 1.2 eV, it missed the refractive index measured below the gap by 3% on average."}, "notes": ["The remaining notes are on the crystal's structure and ground state.", "The gap in r²SCAN is typically 20 to 30% too narrow, by our tests.", "r²SCAN can choose the wrong magnetic order, or give one to a crystal that really has none."], "caution": "The crystal's structure or ground state is in some doubt; see the notes after the results.", "structure": {"cell": {"a": 5.372, "b": 3.564, "c": 9.925, "beta": 100.76}, "sites": [["Li", "2e", 0.0825, 0.25, 0.3523], ["Gd", "2e", 0.5297, 0.25, 0.8096], ["C", "2e", 0.7105, 0.25, 0.469], ["C", "2e", 0.9204, 0.25, 0.1086], ["N", "2e", 0.1476, 0.25, 0.1554], ["N", "2e", 0.6898, 0.25, 0.3423], ["N", "2e", 0.6905, 0.25, 0.0666], ["N", "2e", 0.7451, 0.25, 0.5934]], "relaxed_in": "r²SCAN", "starting_structure": "a guess, made by putting other elements into another crystal's structure, and relaxing or resizing it with learned potentials"}, "values": {"refractive_index_at_long_wavelengths": 2.05, "electronic_permittivity": 4.2, "refractive_index_at_589_nm": 2.1, "refractive_index_at_589_nm_by_polarisation": {"along b": 1.84, "at 33° from a": 2.1, "at 43° from c": 2.34}, "birefringence_at_long_wavelengths": 0.457, "birefringence_at_589_nm": 0.5, "abbe_number": 27, "onset_of_direct_absorption_at_1_per_μm_eV": 4.48, "onset_above_band_gap_eV": 0.17, "onset_of_direct_absorption_at_10_per_μm_eV": 4.62, "direct_absorption_at_589_nm_per_μm": 0, "efficiency_of_an_ideal_solar_cell_0.5_μm_thick_by_direct_absorption_percent": 0.0}, "ground_state": {"method": "r²SCAN", "program": "dft", "energy_above_hull_meV_per_atom": 11, "magnetic_order": "antiferromagnetic", "kind_of_order_is_decided_in_this_method": false}, "notes_on_the_results": {"notes": ["Every transition is moved up by 1.02 eV, which makes the least direct gap 4.38 eV, as in HSE06. The band gap in HSE06 is 4.31 eV, and without phonons nothing is absorbed between the two.", "The transition across r²SCAN's least direct gap is forbidden or nearly so: its Kane energy 2|p|²/m is under 0.01 eV. The first transition at that point whose mean Kane energy is 1 eV or more lies 1.16 eV higher.", "The polarisations' onsets lie close together: their spread, from where one reaches 1 per μm to where all do, is 0.03 eV.", "Up to 11 eV, the mean ε₂, smoothed by 0.1 eV, has peaks of 2.0 at 5.2 eV and 7.2 at 7.5 eV.", "In a magnet one shift for all transitions is crude, and those within an ion's own shell, which colour many such crystals, are missing. Local fields, which are strong in a molecule or a molecular ion, would lower the index most along its bonds, and can halve the birefringence. r²SCAN misplaces the f levels of Gd, so the transitions from or to them are unreliable.", "The onsets share the error of HSE06's gap. In our tests on crystals other than halides to which it gave 4 to 6 eV, HSE06 missed 14 measured band gaps by 0.4 eV on average, nearly always too narrow, and 28 edges of absorption by as much, either way.", "The remaining notes are on the crystal's structure and ground state.", "The magnetic order is undecided, since the lowest states are too close to rank with confidence.", "The gap depends on the order: in r²SCAN and on the same k-points, another state, with a net moment of 7.0 μB per formula unit, has a gap that is 0.05 eV narrower."]}, "run_times": {"this_property": ["HSE06 single point with band energies (32 atoms, 18 k-points, bands at 8 k-points, spin-polarised): 80 s on 16 vCPUs (Intel Xeon).", "r²SCAN single point with independent-particle optics (32 atoms, 108 k-points, 232 bands, k·p interpolation between the k-points, spin-polarised): 2.9 min on 16 vCPUs (Intel Xeon).", "r²SCAN single point with independent-particle optics (32 atoms, 108 k-points, 1 k-point for the optics, 96 empty bands, spin-polarised): 2.0 min on 16 vCPUs (Intel Xeon).", "Together these used 1.7 vCPU-hours."]}}